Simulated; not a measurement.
{"series": "Pairs of Zr on a site of Sc with a defect on a site of Sc in bixbyite Sc2O3, at the charge -2", "what_changes": "the partner", "about": "These values are gathered from the members' own records, and the series may have further members that aren't given here. A pair of members is compared in the methods that have both. The methods disagree on it if two put it in opposite orders, each by more than any stated margin, and it's otherwise too close to tell if one is within that margin. Signs are counted likewise. A percentage is null where the mean size is within the margin. Agreement between methods doesn't show that they're right.", "quantities": [{"quantity": "the relaxation volume with the Fermi level tied to the valence band's edge, in Å³", "methods_and_checks": ["Plane-wave PAW DFT, from supercells' stresses, with each method on its own lattice. Against measurements, and as a share of their mean size, HSE06 missed the volumes of 12 dopants in Si, Ge, GaAs and diamond by 20% on average, the pressure shifts of 16 levels in Si, Ge, GaAs and InP by 19%, and the traceless dipoles of 6 defects in Si and diamond by 26%, with every clear sign right. Most of those levels' shifts are largely the band's own. No other host was checked, and so no oxide or nitride."], "members": [{"member": "Mg on a site of Sc", "note": "In the search this pair lay above its separated parts at every Fermi level, so it isn't bound, and would last only while they can't move.", "HSE06": 5.7, "DD-r²SCAN": 5.3, "r²SCAN": 5.5}, {"member": "a vacancy of Sc", "HSE06": 9.3, "DD-r²SCAN": 9.0, "r²SCAN": 8.8}], "agreement": {"margin": 0.7, "all methods": {"on_each_member's_sign": {"agree": 2, "disagree": 0}, "on_each_pair's_order": {"agree": 1, "disagree": 0}}, "DD-r²SCAN against HSE06": {"on_each_member's_sign": {"agree": 2, "disagree": 0}, "on_each_pair's_order": {"agree": 1, "disagree": 0}, "mean_difference": -0.35, "mean_absolute_difference_as_percent_of_the_mean_size": 4.7, "mean_absolute_difference_in_changes_between_members_as_percent_of_their_mean_size": 2.8}, "r²SCAN against HSE06": {"on_each_member's_sign": {"agree": 2, "disagree": 0}, "on_each_pair's_order": {"agree": 1, "disagree": 0}, "mean_difference": -0.35, "mean_absolute_difference_as_percent_of_the_mean_size": 4.7, "mean_absolute_difference_in_changes_between_members_as_percent_of_their_mean_size": 8.3}}}]}